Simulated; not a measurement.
{"title": "Diffusion of Ti through Mo₂C, as an interstitial", "series": ["Guests in Mo₂C, between the sites", "Ti in conducting carbides, between the sites"], "method": "Plane-wave PAW DFT in our DFT code, in a neutral periodic cell of the ideal crystal, of fixed size, at 0 K, with no zero-point energy or spin–orbit coupling. The learned potential PET-OMat-S 1.0 proposed starting structures, and gives none of the values. r²SCAN relaxed them with quicker settings: a 2×2×2 k-mesh, a smearing of 0.2 eV, coarser grids, larger cores for a host's late metals, and plane waves that fade out around 390 eV. r²SCAN's energies are single points at those structures, on a 6×6×5 mesh (interpolated from a coarser one) with that cutoff at 450 eV and a search for lower electronic and magnetic states, and are extrapolated from a smearing of 0.1 eV to none. PBEsol, RPBE and optB86b-vdW gave single points on the coarse mesh, with spin only where r²SCAN has moments and with those structures stretched to each one's own lattice, and take r²SCAN's correction for the mesh. HSE06 did likewise at r²SCAN's lattice, for r²SCAN's lowest form and highest saddle alone, though a hybrid on so coarse a mesh is unreliable in a conductor.", "search": "The potential found 19 forms and tried 94 paths between them. r²SCAN then made 26 relaxations, screened the saddles that could matter by single points, and made 15 climbing-image elastic bands, from bent starts. No saddle's vibrations were calculated. The search lets the guest push out a host atom that stays near, but adds no other defect to the ideal crystal. This is diffusion through the perfect lattice, while in a real film grain boundaries are often much faster.", "definitions": "The migration barrier is the highest saddle of the lowest path found on which the guest can travel without end, over the defect's lowest form. The highest saddle over the guest's own element is the solution energy plus the barrier. The guest comes from hexagonal close-packed Ti. The host's formation energy takes its carbon from diamond. A relaxation volume is by how much the defect would swell the crystal at a fixed shape (which the bulk modulus also assumes), and directions are on the conventional cell's three axes.", "known_errors": "Interstitials' barriers in compounds haven't been checked against measurements. In tests, a final mesh 1.6 times as dense moved 9 barriers by 0.01 eV on average (0.4% of their size, and 0.03 eV at most), and 21 vacancies' formation energies by 0.03 eV on average (1.4% of their size, and 0.13 eV at most). Cells of twice the size moved 14 barriers by 0.09 eV on average (3.0% of their size, and 0.39 eV at most), and 12 vacancies' formation energies by 0.07 eV on average (2.3% of their size, and 0.29 eV at most). VASP in our DFT code's place moved 7 barriers by 0.01 eV on average (0.3% of their size, and 0.02 eV at most), and 4 vacancies' formation energies by 0.01 eV on average (0.3% of their size, and 0.02 eV at most). The search can miss a lower path or form. Of 53 routes that a test searched again, twice as hard and with other potentials, 4 ended with a saddle or a resting form over 0.1 eV lower, and 2 with one that much higher, by up to 23% of the barrier. ", "host": {"name": "Mo₂C", "structure": "anti-α-PbO₂ type", "space_group": "Pbcn (60)", "r²SCAN lattice constants, Å": [4.725, 6.052, 5.209], "r²SCAN bulk modulus, GPa": 308, "supercell": "144 sites, at least 12.05 Å from their images", "formation energy, eV per atom": {"r²SCAN": -0.17, "PBEsol": -0.2, "RPBE": -0.18, "optB86b-vdW": -0.19}, "r²SCAN mean Bader charges, e": {"Mo": 0.8, "C": -1.61}, "r²SCAN chemical potentials, in eV from the pure elements'": {"Mo-rich": {"Mo": 0.0, "C": -0.51}, "C-rich": {"Mo": -0.25, "C": 0.0}}}, "values": {"migration barrier, eV": {"r²SCAN": 1.02, "PBEsol": 1.03, "RPBE": 0.92, "optB86b-vdW": 1.0, "HSE06": 0.98}, "solution energy, eV": {"r²SCAN": 4.12, "PBEsol": 4.13, "RPBE": 4.24, "optB86b-vdW": 3.94}, "highest saddle over the guest's own element, eV": {"r²SCAN": 5.14, "PBEsol": 5.16, "RPBE": 5.16, "optB86b-vdW": 4.94}, "directions": "That barrier is for travel along [0 0 1] or any equivalent.", "migration barrier in all three dimensions, eV": {"r²SCAN": 1.16, "PBEsol": 1.28, "RPBE": 1.08, "optB86b-vdW": 1.22}, "agreement": "r²SCAN, PBEsol, RPBE and optB86b-vdW put the migration barrier from 0.92 to 1.03 eV, a spread of 11% of r²SCAN's value."}, "rates": {"about": "Each is log₁₀ of a rate in s⁻¹, as ν exp(−E/kT) with that functional's energy. ν is 4.4 THz, the frequency in a sine-shaped well of the limiting hop's r²SCAN height, length and mass. That leaves out the entropy and the number of equivalent hops, which can add two or more decades, and an error of 0.1 eV is 0.75 decades at 400 °C.", "one interstitial's passages over the highest saddle": {"100 °C": {"r²SCAN": -1.1, "PBEsol": -1.3, "RPBE": 0.2, "optB86b-vdW": -0.9}, "400 °C": {"r²SCAN": 5.0, "PBEsol": 4.9, "RPBE": 5.7, "optB86b-vdW": 5.1}, "800 °C": {"r²SCAN": 7.9, "PBEsol": 7.8, "RPBE": 8.3, "optB86b-vdW": 7.9}}}, "the lowest form, in r²SCAN": {"form": "The guest lies off the sites, 1.59 Å from the nearest. Empty or shared site: Mo (1.6 Å from the guest). An atom of Mo (2.3 Å from the guest) lies off the sites, 2.21 Å from an atom of C.", "guest's nearest atoms' distances, Å": {"C": [2.26, 2.35, 2.35, 2.36], "Mo": [2.33, 2.35, 2.46, 2.57, 2.59, 2.73]}, "guest's Bader charge, e": 1.14, "guest's Bader volume, Å³": 8.6, "guest's moment, μB": 0.0, "relaxation volume, Å³": 14.1, "atoms around the guest (x y z from it, Å)": "C -2.18 0.46 -0.37; Mo -1.66 -1.44 0.77; C 2.27 0.50 -0.35; Mo 1.54 0.49 1.70; C -0.01 -0.95 2.15; C 0.03 -2.33 -0.40; Mo 1.49 -1.17 -1.57; Mo -1.23 2.21 0.45; Mo -1.14 0.58 -2.25; Mo 1.22 2.08 -1.29; Mo 1.20 -2.45 1.31; C 0.04 -0.98 -3.06; Mo -1.09 0.57 3.06; Mo -1.14 -2.43 -2.10"}, "the highest saddle, in r²SCAN": {"on a hop in which": "the guest moves 1.63 Å and an atom of Mo moves 1.14 Å", "guest's nearest atoms' distances, Å": {"C": [2.27, 2.3, 2.68], "Mo": [2.31, 2.32, 2.54, 2.59, 2.78, 2.88]}, "guest's Bader charge, e": 1.1, "guest's Bader volume, Å³": 9.4, "guest's moment, μB": 0.0, "relaxation volume, Å³": 16.1, "atoms around the guest (x y z from it, Å)": "C 2.06 0.17 -0.93; C -0.20 1.65 1.59; Mo 1.77 0.86 1.20; Mo -1.65 -1.63 -0.12; Mo -1.59 1.98 -0.05; Mo 0.96 -1.40 -1.96; C -2.51 0.19 -0.92; Mo 1.05 1.77 -1.87; Mo -1.37 0.15 2.53; Mo -1.37 0.16 -2.66; C 2.16 -1.27 1.64; C -0.18 -2.92 -0.99; Mo 0.99 -2.86 0.74; C -2.63 -1.32 1.68; C -0.20 3.24 -0.99"}, "path": {"about": "Energies here are r²SCAN's with the quicker settings, over form A, which is the lowest with the final ones. These hops can be repeated without end, and each round advances the guest by 2.6 Å along [0 0 1] on average.", "forms": {"A": {"energy, eV": 0.0, "form": "The guest lies off the sites, 1.59 Å from the nearest. Empty or shared site: Mo (1.6 Å from the guest). An atom of Mo (2.3 Å from the guest) lies off the sites, 2.21 Å from an atom of C."}, "B": {"energy, eV": 0.29, "form": "The guest lies off the sites, 0.81 Å from the nearest. Empty or shared site: Mo (0.8 Å from the guest). An atom of Mo (2.3 Å from the guest) lies off the sites, 2.21 Å from an atom of C."}}, "hops": [{"from": "A", "to": "B", "in which": "the guest moves 1.63 Å and an atom of Mo moves 1.14 Å", "top, eV": 1.0}, {"from": "B", "to": "A", "in which": "the guest moves 1.81 Å and an atom of Mo moves 1.32 Å", "top, eV": 0.74}, {"from": "A", "to": "A", "in which": "the guest moves 0.79 Å", "top, eV": 0.18}]}, "run_times": ["r²SCAN relaxation of the perfect supercell, in our DFT code (144 atoms): 133 s on 16 vCPUs (AMD EPYC).", "r²SCAN single points at the full cutoff, on the fine mesh with a search for lower electronic states, and on the coarse mesh, in our DFT code, 7 runs (144 to 145 atoms): 662 to 1,317 s each on 32 vCPUs (AMD EPYC, AMD EPYC 9755, Intel Xeon).", "single points in PBEsol, RPBE, optB86b-vdW, in our DFT code, 2 runs (144 to 145 atoms): 395 to 4,467 s each on 8 vCPUs (AMD EPYC, Intel Xeon).", "relaxations of a reference crystal or molecule in each functional, in our DFT code, 8 runs (1 to 12 atoms): 5 to 66 s each on 8 vCPUs (AMD EPYC, Intel Xeon).", "a search for forms and paths with the learned potential PET-OMat-S 1.0, which only proposes structures, 2 runs (145 atoms): 1,007 to 2,430 s each on 8 vCPUs (AMD EPYC, Intel Xeon).", "a stretch of the search for the lowest path, which is many r²SCAN relaxations and elastic bands, in our DFT code, 7 runs (145 atoms): 1,618 to 4,139 s each on 16 vCPUs (AMD EPYC, Intel Xeon).", "single points in HSE06, in our DFT code (145 atoms): 78 s on one H100."]}